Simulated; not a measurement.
{"material": "I4₁/amd TiO₂(101) on Fm-3m GeTe(110)", "family": "junctions of semiconductors and insulators", "design": {"substrate": "GeTe Fm-3m", "film": "TiO2 I4_1/amd", "fit": 1}, "method": "One abrupt interface between two stoichiometric slabs in vacuum, at 0 K, with the film strained to the substrate. Indices are on the axes of each space group's standard setting. Each crystal was relaxed beforehand in r²SCAN+rVV10 in VASP. The learned potential PET-MAD ranked its faces and endings, and with D3 chose the arrangement, and but for magnetic metals and some other magnets set the film's thinning and inner displacements and each slab's far face, which DFT holds as they are. r²SCAN+rVV10 in our DFT code (PAW, 480 eV, dipole correction) relaxed up to 6 Å on each side of the interface, and the same atoms of each slab alone, for up to three pairs of endings. The values are those of the pair with the highest work of separation less the cost of its two cuts, which is the potential's less what the bare slabs gain in DFT. Band edges are those of the unstrained bulk crystals in HSE06, plus any spin–orbit shift from r²SCAN in VASP, lined up by the atoms' potentials in each slab's middle, and followed to the interface along any field there.", "check_against_measurements": {"summary": "The valence offsets were compared with published measurements on 103 pairs, whatever face was measured, and the conduction offsets on 40, many of them derived from measured gaps. They were 0.91 and 0.93 eV off (root mean square). Half of the valence offsets were within 0.38 eV, but 19 missed by over 1 eV, and the worst by 3.9 eV. Sorted afterwards, those with a face that is said to be made neutral by a partly filled plane, or with a warning of a field, did no better than predicting no change, and those with a gap of over 6 eV were about 1.2 eV off. The work and the dipole are unchecked. About a fifth of the library was added after this comparison: most of its magnets, ordered alloys and semimetals, every crystal of over 24 atoms, and those with Pr, Nd or a noble gas.", "properties": {"valence offset": {"bar": "missed, with a mean error in a change of 0.92 eV, against a bar of 0.35 and 1.76 for predicting no change", "least_change_taken_as_resolved": "0.95 eV"}, "conduction offset": {"bar": "missed, with a mean error in a change of 0.70 eV, against a bar of 0.35 and 1.42 for predicting no change", "least_change_taken_as_resolved": "0.95 eV"}}}, "known_limit": "Our DFT code often warns that a k-mesh, which is shifted off Γ, lacks the crystal's symmetry. For 107 bulk crystals with that warning, the HSE06 gaps were within 0.1 eV of VASP's. Its effect on the slabs is untested.", "warnings": ["Spin–orbit coupling may close or invert GeTe's gap, which these edges don't allow for, so they may be out by a few tenths of an eV.", "Nothing tests how far the two crystals would react in time, or whether this interface could be grown. Other faces, endings or oxygen contents can give very different values."], "caution": "Some of these results are doubtful; see the notes after them.", "substrate": {"formula": "GeTe", "space_group": "Fm-3m", "lattice_lengths_A": [5.945, 5.945, 5.945], "face": "(110)", "cells_in_the_ending": 1, "outer_planes_before_relaxing": "GeTe, GeTe at 2.1 Å", "on_the_relaxed_bare_face": "each element's outermost atom lies at a depth of 0.0 Å for Te and 0.3 Å for Ge", "hse06_gap_eV": 0.28, "r2scan_rvv10_gap_without_spin_orbit_coupling_eV": 0.12, "spin_orbit_coupling_included": true, "bare_ionisation_energy_eV": 4.54, "bare_electron_affinity_eV": 4.26}, "film": {"formula": "TiO2", "space_group": "I4_1/amd", "lattice_lengths_A": [3.785, 3.785, 9.516], "face": "(101)", "cells_in_the_ending": 1, "outer_planes_before_relaxing": "O, TiO at 0.8 Å, TiO at 1.5 Å, O at 2.3 Å", "on_the_relaxed_bare_face": "each element's outermost atom lies at a depth of 0.0 Å for O and 0.8 Å for Ti", "note": "The lattice lengths are the unstrained crystal's, and the bare levels the strained film's.", "hse06_gap_eV": 3.59, "r2scan_rvv10_gap_without_spin_orbit_coupling_eV": 2.48, "spin_orbit_coupling_included": false, "bare_ionisation_energy_eV": 8.42, "bare_electron_affinity_eV": 4.82}, "fit": "4 cells of TiO₂(101) on 3 of GeTe(110), with [010] along [1-1-2], in 75.0 Å² and 210 atoms; the film is strained by +0.5% and −3.8% in the plane and +1.9% along its normal", "values": {"valence_offset_eV": -3.53, "conduction_offset_eV": -0.22, "work_of_separation_J_per_m2": 0.31, "shortest_distance_across_A": 2.69, "interface_dipole_eV": 0.34, "alignment": "staggered (type II), with the lower conduction edge in TiO₂ and the higher valence edge in GeTe"}, "standard_errors": {"valence_offset_eV": 0.2, "conduction_offset_eV": 0.2, "interface_dipole_eV": 0.2}, "definitions": {"valence_offset_eV": "The film's valence edge less the substrate's.", "conduction_offset_eV": "The film's conduction edge less the substrate's.", "work_of_separation_J_per_m2": "The energy to part the interface into two relaxed slabs, with the film still strained.", "shortest_distance_across_A": "The shortest distance between an atom of the substrate and one of the film.", "interface_dipole_eV": "How far joining raises the film's levels against the substrate's, from where a common vacuum level puts them.", "standard_errors": "Rough allowances for tied endings, a field in a slab, charge in r²SCAN's bands or a semimetal's gap on the k-mesh. They aren't statistical, and leave out the method's own error."}, "search": ["the learned potential PET-MAD, with D3's dispersion, relaxed 32 placings, and has a work of separation of 0.37 J/m² for this one", "GeTe ends, before relaxing and in one cell of its face, in GeTe, GeTe at 2.1 Å", "TiO₂ ends, before relaxing and in one cell of its face, in O, TiO at 0.8 Å, TiO at 1.5 Å, O at 2.3 Å"], "other_endings": [], "bonding": "shortest distance across 2.69 Å (O–Ge, the film's atom first); contacts within 1.17 times their covalent radii and 0.7 Å of both atoms' shortest: Ti–Te 1.3 per nm² at 3.33 Å", "structure": {"cell_A": [[4.204, 5.945, 0.0], [-8.407, 5.945, 0.0], [0.0, 0.0, 57.6]], "symbols": "Ge Te Ge Te Ge Te Ge Te Ge Te Ge Te Ge Te Ge Te Ge Te Ge Te Ge Te Ge Te Ge Te Ge Te Ge Te Ge Te Ge Te Ge Te Ge Te Ge Te Ge Te Ge Te Ge Te Ge Te Ge Te Ge Te Ge Te Ge Te Ge Te Ge Te Ge Te Ge Te Ge Te O Ti O O Ti O O Ti O O Ti O O Ti O O Ti O O Ti O O Ti O O Ti O O Ti O O Ti O O Ti O O Ti O O Ti O O Ti O O Ti O O Ti O O Ti O O Ti O O Ti O O Ti O O Ti O O Ti O O Ti O O Ti O O Ti O O Ti O O Ti O O Ti O O Ti O O Ti O O Ti O O Ti O O Ti O O Ti O O Ti O O Ti O O Ti O O Ti O O Ti O O Ti O O Ti O O Ti O O Ti O O Ti O O Ti O O Ti O O Ti O", "substrate_atoms": 66, "positions_from_the_learned_potential_A": [[-4.2, 6.12, 7.28], [-4.2, 8.83, 6.99], [-2.1, 8.98, 8.87], [-2.1, 5.88, 9.12], [-4.2, 6.14, 11.4], [-4.2, 8.86, 11.32], [-2.1, 8.92, 13.35], [-2.1, 5.94, 13.35], [-4.2, 5.94, 15.46], [-4.2, 8.92, 15.46], [-2.1, 8.92, 17.56], [-2.1, 5.94, 17.56], [-4.2, 5.94, 19.66], [-4.2, 8.92, 19.66], [-2.1, 8.92, 21.76], [-2.1, 5.94, 21.76], [-4.2, 5.74, 23.77], [-4.2, 8.96, 23.78], [-2.02, 8.8, 26.19], [-2.05, 5.98, 26.18], [-4.13, 5.68, 28.43], [-4.26, 8.91, 28.05], [0.0, 0.17, 7.28], [0.0, 2.89, 6.99], [2.11, 3.04, 8.87], [-6.3, 5.88, 9.12], [0.0, 0.19, 11.4], [-0.0, 2.92, 11.32], [-6.31, 8.92, 13.35], [-6.31, 5.94, 13.35], [0.0, 0.0, 15.46], [0.0, 2.97, 15.46], [2.1, 2.97, 17.56], [-6.31, 5.94, 17.56], [0.0, 0.0, 19.66], [0.0, 2.97, 19.66], [2.1, 2.97, 21.76], [-6.31, 5.94, 21.76], [-4.11, 11.7, 23.84], [0.01, 3.01, 23.74], [-6.31, 8.75, 26.13], [-6.37, 5.95, 25.96], [-4.2, 11.62, 27.81], [-0.01, 2.98, 27.98], [0.0, 6.12, 7.28], [0.0, 8.83, 6.99], [-2.1, 3.04, 8.87], [2.1, 5.88, 9.12], [0.0, 6.14, 11.4], [-0.0, 8.86, 11.32], [-2.1, 2.97, 13.35], [2.1, 5.94, 13.35], [0.0, 5.94, 15.46], [-0.0, 8.92, 15.46], [-2.1, 2.97, 17.56], [2.1, 5.94, 17.56], [0.0, 5.94, 19.66], [-0.0, 8.92, 19.66], [-2.1, 2.97, 21.76], [2.1, 5.94, 21.76], [0.0, 5.75, 23.77], [-4.23, 3.0, 23.79], [-2.04, 2.87, 26.09], [2.12, 5.97, 25.96], [0.11, 5.67, 27.88], [-4.08, 2.97, 27.98], [1.69, 6.44, 50.61], [0.35, 7.38, 49.81], [-1.17, 6.22, 50.12], [-1.22, 8.49, 49.1], [-2.66, 7.28, 49.15], [1.09, 6.86, 48.27], [-2.37, 7.07, 47.09], [1.47, 6.59, 46.34], [0.04, 5.37, 46.22], [-0.1, 7.7, 45.6], [-1.5, 6.46, 45.44], [2.29, 6.02, 44.73], [-1.21, 6.24, 43.51], [-2.67, 7.28, 42.8], [1.18, 4.56, 42.65], [1.05, 6.89, 42.01], [-0.36, 5.65, 41.85], [-1.82, 6.7, 41.15], [-0.06, 5.43, 39.93], [-1.52, 6.47, 39.22], [-0.82, 8.21, 39.06], [2.2, 6.07, 38.42], [0.79, 4.84, 38.27], [-0.67, 5.88, 37.56], [1.09, 4.61, 36.34], [-0.37, 5.66, 35.63], [0.32, 7.4, 35.49], [-1.91, 6.74, 34.83], [-1.23, 8.5, 34.76], [0.49, 5.04, 33.97], [-0.88, 8.21, 32.81], [0.81, 4.85, 31.95], [1.4, 6.62, 32.02], [-0.7, 5.9, 30.92], [-0.16, 7.73, 31.24], [-1.55, 8.66, 30.5], [-5.67, 4.95, 50.61], [-7.01, 5.9, 49.81], [-4.32, 10.68, 50.12], [-0.17, 1.06, 49.1], [2.59, 5.79, 49.15], [-6.27, 5.37, 48.27], [2.89, 5.59, 47.09], [-5.89, 5.11, 46.34], [-3.12, 9.83, 46.22], [-7.46, 6.21, 45.6], [-4.66, 10.92, 45.44], [-5.07, 4.54, 44.73], [-4.36, 10.7, 43.51], [2.58, 5.8, 42.8], [-1.97, 9.02, 42.65], [-6.31, 5.4, 42.01], [-3.51, 10.11, 41.85], [3.44, 5.21, 41.15], [-3.21, 9.89, 39.93], [-4.67, 10.93, 39.22], [0.23, 0.78, 39.06], [-5.16, 4.59, 38.42], [-2.36, 9.3, 38.27], [-3.82, 10.34, 37.56], [-2.06, 9.07, 36.34], [-3.53, 10.12, 35.63], [-7.02, 5.91, 35.47], [3.35, 5.25, 34.83], [-0.18, 1.07, 34.78], [-2.66, 9.51, 33.97], [0.23, 0.86, 32.84], [-2.4, 9.31, 31.99], [-5.88, 5.12, 31.95], [-3.87, 10.39, 31.07], [-7.49, 6.25, 31.3], [-0.48, 1.18, 30.52], [-0.42, 3.46, 50.61], [-1.76, 4.41, 49.81], [-3.27, 3.25, 50.12], [-3.32, 5.52, 49.1], [-4.76, 4.31, 49.15], [-1.01, 3.88, 48.27], [-4.47, 4.1, 47.09], [-0.64, 3.62, 46.34], [-2.07, 2.4, 46.22], [-2.2, 4.73, 45.6], [-3.61, 3.49, 45.44], [0.19, 3.05, 44.73], [-3.31, 3.27, 43.51], [-4.77, 4.31, 42.8], [-0.92, 1.59, 42.65], [-1.05, 3.91, 42.01], [-2.46, 2.68, 41.85], [-3.92, 3.72, 41.15], [-2.16, 2.45, 39.93], [-3.62, 3.5, 39.22], [-2.92, 5.24, 39.06], [0.1, 3.1, 38.42], [-1.31, 1.87, 38.27], [-2.77, 2.91, 37.56], [-1.01, 1.64, 36.34], [-2.47, 2.69, 35.63], [-1.79, 4.43, 35.49], [-4.0, 3.77, 34.8], [-3.33, 5.52, 34.76], [-1.6, 2.09, 33.98], [-2.95, 5.32, 32.75], [-1.35, 1.87, 32.0], [-0.66, 3.64, 31.94], [-2.83, 2.94, 31.03], [-2.17, 4.72, 31.26], [-3.54, 5.65, 30.3], [-3.57, 7.92, 50.61], [-4.91, 8.87, 49.81], [-6.42, 7.71, 50.12], [1.93, 4.03, 49.1], [0.49, 2.82, 49.15], [-4.17, 8.34, 48.27], [0.78, 2.61, 47.09], [-3.79, 8.08, 46.34], [-5.22, 6.86, 46.22], [-5.35, 9.18, 45.6], [-6.76, 7.95, 45.44], [-2.97, 7.51, 44.73], [-6.46, 7.72, 43.51], [0.48, 2.83, 42.8], [-4.07, 6.05, 42.65], [-4.21, 8.37, 42.01], [-5.61, 7.14, 41.85], [1.33, 2.24, 41.15], [-5.31, 6.91, 39.93], [-6.78, 7.96, 39.22], [2.33, 3.75, 39.06], [-3.06, 7.56, 38.42], [-4.46, 6.32, 38.27], [-5.92, 7.37, 37.56], [-4.16, 6.1, 36.34], [-5.63, 7.15, 35.63], [-4.91, 8.87, 35.46], [1.25, 2.29, 34.88], [1.91, 4.04, 34.74], [-4.76, 6.53, 33.94], [2.26, 3.74, 32.76], [-4.49, 6.35, 32.0], [-3.84, 8.08, 31.95], [-5.97, 7.37, 30.93], [-5.38, 9.21, 31.18], [1.71, 4.29, 30.43]], "relaxed_positions_A": [[-4.2, 6.12, 7.28], [-4.2, 8.83, 6.99], [-2.1, 8.98, 8.87], [-2.1, 5.88, 9.12], [-4.2, 6.14, 11.4], [-4.2, 8.86, 11.32], [-2.1, 8.92, 13.35], [-2.1, 5.94, 13.35], [-4.2, 5.94, 15.46], [-4.2, 8.92, 15.46], [-2.1, 8.92, 17.56], [-2.1, 5.94, 17.56], [-4.2, 5.94, 19.66], [-4.2, 8.92, 19.66], [-2.1, 8.92, 21.76], [-2.1, 5.94, 21.76], [-4.2, 5.71, 23.72], [-4.21, 8.91, 23.8], [-2.02, 8.77, 26.15], [-2.09, 5.94, 26.03], [-4.22, 5.69, 27.87], [-4.25, 8.88, 28.08], [0.0, 0.17, 7.28], [0.0, 2.89, 6.99], [2.11, 3.04, 8.87], [-6.3, 5.88, 9.12], [0.0, 0.19, 11.4], [-0.0, 2.92, 11.32], [-6.31, 8.92, 13.35], [-6.31, 5.94, 13.35], [0.0, 0.0, 15.46], [0.0, 2.97, 15.46], [2.1, 2.97, 17.56], [-6.31, 5.94, 17.56], [0.0, 0.0, 19.66], [0.0, 2.97, 19.66], [2.1, 2.97, 21.76], [-6.31, 5.94, 21.76], [-4.18, 11.64, 23.73], [0.01, 2.98, 23.76], [-6.3, 8.76, 26.18], [-6.34, 5.92, 25.96], [-4.19, 11.59, 27.82], [-0.04, 2.97, 28.0], [0.0, 6.12, 7.28], [0.0, 8.83, 6.99], [-2.1, 3.04, 8.87], [2.1, 5.88, 9.12], [0.0, 6.14, 11.4], [-0.0, 8.86, 11.32], [-2.1, 2.97, 13.35], [2.1, 5.94, 13.35], [0.0, 5.94, 15.46], [0.0, 8.92, 15.46], [-2.1, 2.97, 17.56], [2.1, 5.94, 17.56], [0.0, 5.94, 19.66], [0.0, 8.92, 19.66], [-2.1, 2.97, 21.76], [2.1, 5.94, 21.76], [0.01, 5.71, 23.71], [-4.24, 2.97, 23.8], [-2.02, 2.83, 26.08], [2.14, 5.91, 25.97], [0.05, 5.65, 27.84], [-4.1, 2.96, 27.93], [1.71, 6.43, 50.66], [0.37, 7.37, 49.86], [-1.15, 6.22, 50.16], [-1.2, 8.48, 49.14], [-2.64, 7.27, 49.19], [1.11, 6.85, 48.32], [-2.35, 7.06, 47.14], [1.49, 6.59, 46.38], [0.06, 5.37, 46.26], [-0.08, 7.69, 45.64], [-1.48, 6.45, 45.49], [2.31, 6.01, 44.78], [-1.18, 6.23, 43.56], [-2.65, 7.28, 42.85], [1.2, 4.55, 42.7], [1.07, 6.88, 42.06], [-0.34, 5.64, 41.9], [-1.8, 6.69, 41.19], [-0.04, 5.42, 39.97], [-1.5, 6.46, 39.26], [-0.8, 8.2, 39.11], [2.22, 6.07, 38.47], [0.81, 4.83, 38.31], [-0.65, 5.88, 37.61], [1.11, 4.61, 36.39], [-0.35, 5.65, 35.68], [0.34, 7.4, 35.55], [-1.89, 6.74, 34.89], [-1.21, 8.49, 34.78], [0.5, 5.05, 34.03], [-0.87, 8.23, 32.85], [0.8, 4.85, 31.98], [1.41, 6.62, 32.04], [-0.72, 5.91, 30.98], [-0.16, 7.74, 31.27], [-1.54, 8.66, 30.54], [-5.65, 4.94, 50.66], [-6.99, 5.89, 49.86], [-4.3, 10.67, 50.16], [-0.15, 1.05, 49.14], [2.61, 5.79, 49.19], [-6.25, 5.36, 48.32], [2.91, 5.58, 47.14], [-5.87, 5.1, 46.38], [-3.09, 9.82, 46.26], [-7.43, 6.2, 45.64], [-4.64, 10.91, 45.49], [-5.05, 4.53, 44.78], [-4.34, 10.69, 43.56], [2.61, 5.79, 42.85], [-1.95, 9.01, 42.7], [-6.29, 5.39, 42.06], [-3.49, 10.1, 41.9], [3.46, 5.2, 41.19], [-3.19, 9.88, 39.97], [-4.65, 10.92, 39.26], [0.25, 0.77, 39.11], [-5.14, 4.58, 38.47], [-2.34, 9.29, 38.31], [-3.8, 10.33, 37.61], [-2.04, 9.07, 36.39], [-3.5, 10.11, 35.68], [-7.02, 5.91, 35.56], [3.37, 5.25, 34.85], [-0.16, 1.06, 34.78], [-2.65, 9.51, 34.04], [0.22, 0.86, 32.87], [-2.41, 9.33, 32.02], [-5.9, 5.13, 32.01], [-3.87, 10.4, 31.09], [-7.49, 6.26, 31.31], [-0.48, 1.19, 30.54], [-0.4, 3.46, 50.66], [-1.73, 4.4, 49.86], [-3.25, 3.24, 50.16], [-3.3, 5.51, 49.14], [-4.74, 4.3, 49.19], [-0.99, 3.88, 48.32], [-4.45, 4.09, 47.14], [-0.62, 3.61, 46.38], [-2.04, 2.39, 46.26], [-2.18, 4.72, 45.64], [-3.59, 3.48, 45.49], [0.21, 3.04, 44.78], [-3.29, 3.26, 43.56], [-4.75, 4.3, 42.85], [-0.9, 1.58, 42.7], [-1.03, 3.91, 42.06], [-2.44, 2.67, 41.9], [-3.9, 3.72, 41.19], [-2.14, 2.45, 39.97], [-3.6, 3.49, 39.26], [-2.9, 5.23, 39.11], [0.12, 3.09, 38.47], [-1.29, 1.86, 38.31], [-2.75, 2.9, 37.61], [-0.99, 1.63, 36.39], [-2.45, 2.68, 35.68], [-1.76, 4.42, 35.55], [-3.98, 3.76, 34.86], [-3.33, 5.53, 34.78], [-1.6, 2.08, 34.04], [-2.95, 5.3, 32.83], [-1.35, 1.88, 32.02], [-0.65, 3.64, 31.98], [-2.84, 2.95, 31.08], [-2.22, 4.75, 31.29], [-3.56, 5.69, 30.47], [-3.55, 7.92, 50.66], [-4.89, 8.86, 49.86], [-6.4, 7.7, 50.16], [1.96, 4.02, 49.14], [0.51, 2.81, 49.19], [-4.14, 8.34, 48.32], [0.8, 2.61, 47.14], [-3.77, 8.07, 46.38], [-5.2, 6.85, 46.26], [-5.33, 9.18, 45.64], [-6.74, 7.94, 45.49], [-2.95, 7.5, 44.78], [-6.44, 7.72, 43.56], [0.5, 2.82, 42.85], [-4.05, 6.04, 42.7], [-4.18, 8.36, 42.06], [-5.59, 7.13, 41.9], [1.36, 2.23, 41.19], [-5.29, 6.9, 39.97], [-6.75, 7.95, 39.26], [2.35, 3.74, 39.11], [-3.04, 7.55, 38.47], [-4.44, 6.32, 38.31], [-5.9, 7.36, 37.61], [-4.14, 6.09, 36.39], [-5.61, 7.14, 35.68], [-4.91, 8.88, 35.54], [1.27, 2.28, 34.9], [1.93, 4.04, 34.75], [-4.76, 6.53, 34.03], [2.26, 3.75, 32.79], [-4.47, 6.34, 31.98], [-3.85, 8.11, 32.01], [-5.98, 7.38, 30.96], [-5.39, 9.21, 31.19], [1.7, 4.28, 30.46]], "largest_force_eV_per_A": 0.022}, "notes_on_the_results": {"warnings": ["The slab of TiO₂ carries a field, by which its levels are put 0.17 eV lower at the interface than in its middle. The values are less sure for that.", "In the slab of TiO₂, the elements' potentials have shifted from the bulk's by amounts that differ by 0.25 eV, and their mean places its edges.", "In r²SCAN's narrower gaps the two crystals' bands overlap, so charge that passes between them may make the offsets too small."]}, "run_times": ["structure search with the learned potential PET-MAD and D3 (210 atoms): 504 s on 16 vCPUs (AMD EPYC).", "r²SCAN+rVV10 potentials and edges of a bulk crystal in our DFT code, 2 runs (2 to 6 atoms): 3 to 7 s each on 16 vCPUs (AMD EPYC, Intel Xeon).", "HSE06 band edges of a bulk crystal in our DFT code, 2 runs (2 to 6 atoms): 5 to 8 s each on 16 vCPUs (AMD EPYC).", "r²SCAN+rVV10 relaxation of a slab in our DFT code, 3 runs (66 to 210 atoms): 47 to 731 s each on 16 vCPUs (AMD EPYC, Intel Xeon).", "r²SCAN+rVV10 single point of a slab in our DFT code, 3 runs (66 to 210 atoms): 59 to 347 s each on 16 vCPUs (AMD EPYC)."]}